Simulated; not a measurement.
{"title": "Br dissolved in ZrSi₂, between its sites and at its vacancies", "series": ["Br in silicides, at vacancies", "Br in silicides, between the sites", "Light impurities in ZrSi₂, at Si vacancies", "Light impurities in ZrSi₂, at Zr vacancies", "Light impurities in ZrSi₂, between the sites"], "method": "Plane-wave PAW DFT in VASP 6.6.1, in a neutral periodic cell of the ideal crystal, of fixed size, with no spin–orbit coupling. The supercells have no spin, though PBEsol tested the guest's main structures for a moment. The learned potentials PET-MAD-S 1.6 and PET-OMat-S 1.0 proposed structures and shaped the optimiser's steps, and give none of the values. r²SCAN relaxed them with quicker settings: a coarse 2×2×2 k-mesh, a smearing of 0.2 eV, a cutoff of 400 eV, and softer PAW datasets, some with fewer semicore shells. Those also gave the guest's force constants, by central differences with the host held still. Its final energies are single points at 500 eV, with the recommended or harder datasets, on a 4×4×4 mesh in the coarse mesh's density (Harris's energy), extrapolated from a smearing of 0.1 eV to none. For those each structure was given any symmetry that it had within 0.1 Å, and stretched to those datasets' lattice, which was relaxed at 800 eV. r²SCAN+rVV10, PBEsol and RPBE gave single points at those structures on the coarse mesh, stretched to each one's own lattice (for r²SCAN+rVV10 only to first order, by the pressure), and take r²SCAN's correction for the mesh and its force constants. Each relaxed its own gases and elements.", "search": "Each potential relaxed the guest from starts all over the crystal and within 2.8 Å of each vacancy, and shook the lowest forms. Forms with a neighbour of another element in the vacancy, and the guest at that neighbour's site, were also sought. r²SCAN screened the unlike low ones by single points, and relaxed the likeliest. A lower form can be missed, and the guest meets no other defect or guest. Twenty random cases were searched again, harder and from another seed but with the same potentials. They gave no lower interstitial, and one trap that was 0.04 eV lower. ", "definitions": "A solution energy is that of putting one guest atom in the crystal, in the lowest form found, and is positive where that costs energy. It's static unless it has the zero-point energies, of the guest and the gas alone. At a vacancy the guest may take the empty site or lie beside it, and the removed atom joins its own pure element (diamond-cubic Si; hexagonal close-packed Zr), so those energies are lower in a crystal that is poor in that element, and the sites are not for one equilibrium. A binding energy is that gained when an interstitial guest meets a vacancy that is already there. A solubility is the guests per host atom in equilibrium with 1 bar of each named gas, for an ideal gas and guests that don't meet. Above about −2 it only says how far the guest's activity must fall for the solution to be dilute, and any compound that the guest forms with the host would cap it. Values at a temperature count the guest's own harmonic vibrations and its equivalent places, but not the host's vibrations, expansion, melting or changes of phase, which can be worth a decade or two. A relaxation volume is the defect's swelling of the crystal at a fixed shape: the rise in the cell's pressure times its volume, over the bulk modulus for an even scaling of the perfect crystal. A free crystal's can differ much where the crystal is anisotropic or its atoms shift under pressure, and a small one even in sign. The strain energy is roughly what the even swelling would release, and hasn't been taken off.", "known_errors": "We found no sound measurement for this sort of guest and host, so these values are unchecked. In tests, a still finer mesh moved solution and binding energies by up to 0.07 eV (6%) in eight cases, harder datasets at 600 eV by up to 0.04 eV (1%) in six, and a self-consistent density moved five solution energies by up to 0.03 eV (1%). Seventeen metals' vacancies were within 3% of a second program's. The fine mesh's own correction can be 0.6 eV (20 to 60%), so the other methods, which borrow it, aren't wholly independent. The cell's size wasn't tested. Relaxation volumes come from the coarse mesh, and were up to 12% off for five interstitials, and probably about 20% for copper's vacancy, though one doubtful test gave 50%.", "doubts": ["Some of these results are doubtful; see the notes after them."], "host": {"name": "ZrSi₂", "structure": "ZrSi₂ type (C49)", "space_group": "Cmcm (63)", "r²SCAN lattice constants, Å": [3.688, 14.867, 3.666], "r²SCAN bulk modulus, under a uniform stretch with no relaxation, GPa": 136, "supercell": "120 sites, about 14 Å or more from their images", "formation energy, eV per atom": {"r²SCAN": -0.66, "r²SCAN+rVV10": -0.68, "PBEsol": -0.76, "RPBE": -0.63}, "r²SCAN mean Bader charges, e": {"Zr": 1.41, "Si": -0.71}}, "forms": {"as an interstitial": {"solution energy, eV": {"from Br₂ gas": {"static": {"r²SCAN": 4.88, "r²SCAN+rVV10": 4.75, "PBEsol": 4.8, "RPBE": 5.11}, "with zero-point energies": {"r²SCAN": 4.89, "r²SCAN+rVV10": 4.77, "PBEsol": 4.82, "RPBE": 5.12}}, "from HBr, leaving H₂": {"static": {"r²SCAN": 5.42, "r²SCAN+rVV10": 5.29, "PBEsol": 5.33, "RPBE": 5.58}, "with zero-point energies": {"r²SCAN": 5.42, "r²SCAN+rVV10": 5.28, "PBEsol": 5.33, "RPBE": 5.58}}}, "agreement": "r²SCAN, r²SCAN+rVV10, PBEsol and RPBE put the static solution energy from Br₂ gas from 4.75 to 5.11 eV, a spread of 7% of r²SCAN's value.", "log₁₀ of the solubility in this form": {"under Br₂": {"100 °C": {"r²SCAN": -70.6, "r²SCAN+rVV10": -68.9, "PBEsol": -69.5, "RPBE": -73.7}, "400 °C": {"r²SCAN": -41.0, "r²SCAN+rVV10": -40.0, "PBEsol": -40.4, "RPBE": -42.7}, "800 °C": {"r²SCAN": -27.1, "r²SCAN+rVV10": -26.6, "PBEsol": -26.8, "RPBE": -28.2}}, "under HBr and H₂": {"100 °C": {"r²SCAN": -78.2, "r²SCAN+rVV10": -76.5, "PBEsol": -77.1, "RPBE": -80.5}, "400 °C": {"r²SCAN": -45.4, "r²SCAN+rVV10": -44.4, "PBEsol": -44.7, "RPBE": -46.7}, "800 °C": {"r²SCAN": -30.1, "r²SCAN+rVV10": -29.5, "PBEsol": -29.6, "RPBE": -30.9}}}, "r²SCAN's lowest form": {"form": "The guest is on a site of Si, 0.06 Å from its centre. An atom of Si (4.1 Å from the guest) lies off the sites, or shares one.", "guest's nearest atoms' distances, Å": {"Si": [2.84, 2.86, 2.87, 2.87, 3.42, 3.46, 3.46, 3.49, 3.63], "Zr": [2.85, 2.87, 2.88, 2.88]}, "guest's Bader charge, e": -0.67, "guest's Bader volume, Å³": 21.2, "quanta of the guest's vibrations, meV": [16, 18, 19], "relaxation volume, Å³": 26.9, "strain energy of the fixed cell, eV": 0.15, "atoms around the guest (x y z from it, Å)": "Si -2.12 -0.01 1.89; Zr -0.03 2.15 1.87; Si 2.31 -0.20 1.68; Si 1.99 0.01 -2.06; Zr -0.02 2.13 -1.93; Si -2.04 0.02 -2.03; Zr -1.95 -2.12 -0.05; Zr 1.91 -2.16 -0.10; Si -0.01 -2.93 1.78; Si -1.84 2.93 -0.05; Si 1.80 2.96 -0.04; Si -0.03 -2.93 -1.89"}, "other low forms": [{"static energy over that form, eV": {"r²SCAN": 0.1, "r²SCAN+rVV10": 0.09, "PBEsol": 0.07, "RPBE": 0.09}, "in r²SCAN": {"form": "The guest is on a site of Si, 0.04 Å from its centre. An atom of Si (4.2 Å from the guest) lies off the sites, or shares one.", "guest's nearest atoms' distances, Å": {"Si": [2.82, 2.85, 2.85, 2.85, 3.44, 3.44, 3.47, 3.51], "Zr": [2.86, 2.87, 2.87, 2.89]}, "guest's Bader charge, e": -0.67, "guest's Bader volume, Å³": 21.1, "quanta of the guest's vibrations, meV": [15, 18, 19], "relaxation volume, Å³": 26.8, "strain energy of the fixed cell, eV": 0.15, "atoms around the guest (x y z from it, Å)": "Si 1.71 0.20 2.24; Si 1.95 0.06 -2.07; Si -2.03 0.02 -2.00; Si -2.06 0.03 1.97; Zr -1.93 -2.10 -0.02; Zr 1.95 -2.11 -0.01; Zr -0.03 2.15 -1.91; Zr -0.06 2.19 1.88; Si -0.01 -2.90 -1.84; Si -0.01 -2.92 1.81; Si 1.80 2.97 -0.02"}}]}, "at the Si vacancy": {"site": "Si has 2 kinds of site, and its lowest vacancy found is on the Wyckoff site 4c alone, and on another site 4c with the guest, so the binding energy includes that move.", "lone vacancy's formation energy, eV": {"r²SCAN": 0.84, "r²SCAN+rVV10": 0.94, "PBEsol": 1.29, "RPBE": 0.91}, "solution energy, with the making of the vacancy, eV": {"from Br₂ gas": {"static": {"r²SCAN": 1.76, "r²SCAN+rVV10": 1.64, "PBEsol": 1.85, "RPBE": 2.16}, "with zero-point energies": {"r²SCAN": 1.78, "r²SCAN+rVV10": 1.66, "PBEsol": 1.87, "RPBE": 2.18}}, "from HBr, leaving H₂": {"static": {"r²SCAN": 2.3, "r²SCAN+rVV10": 2.17, "PBEsol": 2.38, "RPBE": 2.64}, "with zero-point energies": {"r²SCAN": 2.3, "r²SCAN+rVV10": 2.17, "PBEsol": 2.38, "RPBE": 2.64}}}, "binding energy, eV": {"static": {"r²SCAN": 3.96, "r²SCAN+rVV10": 4.05, "PBEsol": 4.24, "RPBE": 3.85}, "with zero-point energies": {"r²SCAN": 3.96, "r²SCAN+rVV10": 4.05, "PBEsol": 4.24, "RPBE": 3.85}}, "agreement": "r²SCAN, r²SCAN+rVV10, PBEsol and RPBE put the static binding energy from 3.85 to 4.24 eV, a spread of 10% of r²SCAN's value.", "log₁₀ of the vacancies per host atom that would trap half of the guests": {"100 °C": {"r²SCAN": -53.3, "r²SCAN+rVV10": -54.6, "PBEsol": -57.0, "RPBE": -51.9}, "400 °C": {"r²SCAN": -29.4, "r²SCAN+rVV10": -30.1, "PBEsol": -31.5, "RPBE": -28.6}, "800 °C": {"r²SCAN": -18.3, "r²SCAN+rVV10": -18.7, "PBEsol": -19.6, "RPBE": -17.8}}, "in r²SCAN": {"form": "The guest is on a site of Si, 0.02 Å from its centre.", "guest's nearest atoms' distances, Å": {"Si": [2.83, 2.83, 2.83, 2.83, 3.45, 3.45, 3.47, 3.47, 3.66, 3.66, 3.68, 3.68], "Zr": [2.85, 2.85, 2.86, 2.86]}, "guest's Bader charge, e": -0.67, "guest's Bader volume, Å³": 20.8, "quanta of the guest's vibrations, meV": [17, 19, 19], "relaxation volume, Å³": 11.7, "strain energy of the fixed cell, eV": 0.03, "atoms around the guest (x y z from it, Å)": "Si -2.02 -0.02 -1.99; Si -2.02 -0.02 1.99; Si 2.02 -0.02 -1.99; Si 2.02 -0.02 1.99; Zr 1.91 2.12 0.00; Zr -1.91 2.12 0.00; Zr 0.00 -2.14 -1.89; Zr 0.00 -2.14 1.89; Si 0.00 2.93 1.83; Si 0.00 2.93 -1.83; Si 1.82 -2.96 0.00; Si -1.82 -2.96 0.00"}}, "at the Zr vacancy": {"lone vacancy's formation energy, eV": {"r²SCAN": 3.66, "r²SCAN+rVV10": 3.74, "PBEsol": 3.68, "RPBE": 3.37}, "solution energy, with the making of the vacancy, eV": {"from Br₂ gas": {"static": {"r²SCAN": 5.91, "r²SCAN+rVV10": 5.8, "PBEsol": 5.75, "RPBE": 5.88}, "with zero-point energies": {"r²SCAN": 5.93, "r²SCAN+rVV10": 5.82, "PBEsol": 5.76, "RPBE": 5.89}}, "from HBr, leaving H₂": {"static": {"r²SCAN": 6.45, "r²SCAN+rVV10": 6.34, "PBEsol": 6.28, "RPBE": 6.35}, "with zero-point energies": {"r²SCAN": 6.45, "r²SCAN+rVV10": 6.33, "PBEsol": 6.28, "RPBE": 6.35}}}, "binding energy, eV": {"static": {"r²SCAN": 2.63, "r²SCAN+rVV10": 2.69, "PBEsol": 2.74, "RPBE": 2.6}, "with zero-point energies": {"r²SCAN": 2.62, "r²SCAN+rVV10": 2.69, "PBEsol": 2.74, "RPBE": 2.6}}, "agreement": "r²SCAN, r²SCAN+rVV10, PBEsol and RPBE put the static binding energy from 2.60 to 2.74 eV, a spread of 5% of r²SCAN's value.", "log₁₀ of the vacancies per host atom that would trap half of the guests": {"100 °C": {"r²SCAN": -35.5, "r²SCAN+rVV10": -36.4, "PBEsol": -37.1, "RPBE": -35.2}, "400 °C": {"r²SCAN": -19.7, "r²SCAN+rVV10": -20.2, "PBEsol": -20.5, "RPBE": -19.5}, "800 °C": {"r²SCAN": -12.3, "r²SCAN+rVV10": -12.6, "PBEsol": -12.8, "RPBE": -12.2}}, "in r²SCAN": {"form": "The guest is on a site of Si, 0.1 Å from its centre. Site with no atom of its own within 0.7 Å: Zr (2.9 Å from the guest). An atom of Si (3.1 Å from the guest) lies off the sites, or shares one.", "guest's nearest atoms' distances, Å": {"Si": [2.79, 2.79, 2.86, 2.86, 3.07, 3.4, 3.44, 3.47, 3.47, 3.62], "Zr": [2.8, 2.8, 2.86]}, "guest's Bader charge, e": -0.64, "guest's Bader volume, Å³": 20.9, "quanta of the guest's vibrations, meV": [18, 19, 19], "relaxation volume, Å³": 13.4, "strain energy of the fixed cell, eV": 0.04, "atoms around the guest (x y z from it, Å)": "Si -2.01 0.09 -1.94; Si 2.01 0.09 -1.94; Zr 1.90 -2.06 0.05; Zr -1.90 -2.06 0.05; Zr 0.00 2.20 -1.83; Si -2.00 0.09 2.04; Si 2.00 0.09 2.04; Si 0.00 1.77 2.51; Si 0.00 -2.89 -1.79; Si 0.00 -2.88 1.89; Si 1.71 3.01 0.13; Si -1.71 3.01 0.13"}}}, "notes_on_the_results": {"doubts": ["In the lowest interstitial at least one of the host's atoms has left its own site, which may take a high barrier. The values assume that such an atom stays near, though it may go off altogether and leave the guest with a vacancy."]}, "run_times": ["a perfect crystal, relaxed in r²SCAN in VASP, 4 runs (2 to 6 atoms): 74 to 1,151 s each on 32 vCPUs (AMD EPYC, Intel Xeon).", "a perfect crystal, relaxed in PBEsol in VASP, 3 runs (2 to 6 atoms): 35 to 1,003 s each on 32 vCPUs (AMD EPYC).", "a perfect crystal, relaxed in RPBE in VASP, 3 runs (2 to 6 atoms): 33 to 723 s each on 32 vCPUs (AMD EPYC, Intel Xeon).", "a perfect crystal, relaxed in r²SCAN+rVV10 in VASP, 3 runs (2 to 6 atoms): 77 to 1,486 s each on 32 vCPUs (AMD EPYC).", "a reference gas, relaxed in r²SCAN in VASP, with its vibrations, 3 runs (2 atoms): 171 to 225 s each on 16 vCPUs (AMD EPYC).", "a reference gas, relaxed in PBEsol in VASP, with its vibrations, 3 runs (2 atoms): 78 to 195 s each on 16 vCPUs (AMD EPYC).", "a reference gas, relaxed in RPBE in VASP, with its vibrations, 3 runs (2 atoms): 80 to 177 s each on 16 vCPUs (AMD EPYC).", "a reference gas, relaxed in r²SCAN+rVV10 in VASP, with its vibrations, 3 runs (2 atoms): 389 to 766 s each on 16 vCPUs (AMD EPYC).", "single points in r²SCAN and r²SCAN+rVV10 in VASP, with Bader charges by critic2, and r²SCAN's levels on the fine mesh, 13 runs (119 to 121 atoms): 3,352 to 9,791 s each on 32 vCPUs (AMD EPYC, Intel Xeon).", "a PBEsol single point in VASP, on the coarse mesh, 13 runs (119 to 121 atoms): 587 to 1,493 s each on 16 vCPUs (AMD EPYC, Intel Xeon).", "a RPBE single point in VASP, on the coarse mesh, 13 runs (119 to 121 atoms): 731 to 2,736 s each on 16 vCPUs (AMD EPYC, Intel Xeon).", "a search for forms and paths with the learned potential PET-MAD-S 1.6, which only proposes structures (121 atoms): 1,682 s on 8 vCPUs (AMD EPYC).", "a search for forms and paths with the learned potential PET-OMat-S 1.0, which only proposes structures (121 atoms): 1,139 s on 8 vCPUs (AMD EPYC).", "the choice of the next runs, with any further paths from the learned potential PET-MAD-S 1.6, 11 runs: 2 to 421 s each on 4 vCPUs (AMD EPYC, Intel Xeon).", "a r²SCAN single point in VASP, to screen a proposed structure, 89 runs (119 to 121 atoms): 588 to 2,044 s each on 16 vCPUs (AMD EPYC, Intel Xeon).", "a r²SCAN relaxation in VASP, with the guest's force constants, 7 runs (120 to 121 atoms): 2,431 to 3,925 s each on 32 vCPUs (AMD EPYC, Intel Xeon).", "a r²SCAN search for a saddle in VASP, with the guest's force constants and a descent to its ends, 10 runs (121 atoms): 3,491 to 24,393 s each on 32 vCPUs (AMD EPYC, Intel Xeon).", "PBEsol single points in VASP, with and without spin, 4 runs (120 to 121 atoms): 2,036 to 3,380 s each on 16 vCPUs (AMD EPYC).", "a search for single sites' forms with the learned potential PET-MAD-S 1.6, which only proposes structures, 2 runs (119 atoms): 429 to 802 s each on 4 vCPUs (AMD EPYC).", "a search for single sites' forms with the learned potential PET-OMat-S 1.0, which only proposes structures, 2 runs (119 atoms): 279 to 476 s each on 4 vCPUs (AMD EPYC).", "a r²SCAN relaxation in VASP, 2 runs (119 atoms): 895 to 1,904 s each on 32 vCPUs (AMD EPYC, Intel Xeon).", "a search for the guest's forms at a vacancy with the learned potential PET-MAD-S 1.6, which only proposes structures, 4 runs (120 atoms): 313 to 449 s each on 8 vCPUs (AMD EPYC).", "a search for the guest's forms at a vacancy with the learned potential PET-OMat-S 1.0, which only proposes structures, 2 runs (120 atoms): 203 to 235 s each on 8 vCPUs (AMD EPYC)."]}